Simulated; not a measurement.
{"reaction": "TaF5 + SiH(CH3)3 → TaHF4 + SiF(CH3)3", "what": "Exchange of ligands in the gas: F on Ta changes places with H on the Si of SiH(CH3)3.", "about": "One reaction of two uncharged molecules in the gas. The first is a precursor for atomic layer or chemical vapour deposition, a fragment of one or the product of its earlier exchanges, and the other a co-reactant, etchant, by-product or radical that it may meet. Such reactions run where doses overlap, and are only analogues of those on a surface. The reaction was listed by rule, so the same pair may react faster in another way, and its molecules may never have been made. Each is taken as a monomer, though some, such as BH3 and many of Al's, dimerise. Formulas show which atoms are joined, and no multiple bonds.", "method": {"program": "PySCF 2.15.1, in Gaussian basis sets with density fitting. Elements beyond Kr have scalar-relativistic core potentials, and lighter ones no relativity.", "search": "The learned potential OrbMol-v2 searched each molecule's shapes, conformers and spins. It sought the path from random guesses with the bonds half made, and by drawing the free molecules together, and followed each saddle down on both sides. Isomers of one complex are taken to interconvert freely.", "structures": "The lowest few forms of each molecule and the lowest path's saddles were relaxed in ωB97X-D3(BJ), in def2-TZVP with def2-SVP on C and H. So were that path's intermediates, and the reactants' complex and the deepest one where the potential binds them by over 34 kJ/mol, in one whole spin. That functional also gave the harmonic vibrations (by finite differences), the dipoles, the Mayer bond orders and the Hirshfeld charges, whose free atoms are spherical, spin-restricted Hartree–Fock ones.", "energies": "Single points on those structures in def2-TZVPD, with no counterpoise correction. ωB97M-V is the main method, and each molecule has the spin that is lowest in it. Open shells are unrestricted, and so is a singlet saddle, pair's complex or molecule with a partly filled d shell, where ωB97X-D3(BJ) finds that lower. Those states were tested for stability only in that functional, from which the others start. The d⁰ molecules of Cr, Ru and Os were tested too, unless a doubt says otherwise, but are taken as open shells only where all four functionals prefer that by 8 kJ/mol or more, since exact exchange favours it. Other singlet molecules are restricted and untested. r²SCAN has no exact exchange, and usually puts barriers too low. Spin–orbit coupling is left out, but for the levels of free O, OH and halogen atoms, which are from separate first-order PBE0 runs in our DFT code.", "CCSD(T)": "On restricted Hartree–Fock orbitals with a frozen core, in def2-TZVPP, plus MP2's change on going to def2-QZVPP. It isn't extrapolated to a complete basis. Transition metals' outer s and p shells, and the d shells of Ga to Br and In to I, are correlated in these valence bases with no counterpoise correction, which overbinds their saddles and complexes (by up to 26 kJ/mol, or 39%, in a few tests in MP2).", "thermal_terms": "Ideal gases at 1 bar, of rigid rotors with unscaled harmonic vibrations, each in one conformer. The entropy of modes under about 100 cm⁻¹ is damped by Grimme's formula. All the methods share these terms.", "rates": "Transition-state theory from the free reactants over each saddle, with Eckart's tunnelling. That is in series with their meeting, as hard spheres 5 Å across, and with the products' parting, by detailed balance with such a meeting (or for a single product, with its falling apart at kT/h). They're forward rates, in the limit of high pressure, with any complex in a steady state. An error of 10 kJ/mol changes one eightfold at 300 °C. The shared entropies' error can be tenfold too, and isn't in the spread."}, "known_errors": ["Against measurements on small molecules, ωB97M-V missed three of our five marks. Its reaction enthalpies are off by 7 kJ/mol on average (8%) in 27 cases with no transition metal, which passed, and by 20 (24%) in 14 with one, which missed. Its 16 rates of abstraction are off threefold on average, which passed. Its 12 other rates are off twentyfold, and their changes between like cases by 106%, which missed. The worst are its only two of transition metals: Ti(NMe2)4 with NH3 is ten million times too slow, for no known reason, and Fe(CO)4 with H2, which changes spin, 20,000 times too fast. Its 20 activation energies are off by 7 kJ/mol (42%), which missed. In that order CCSD(T), which lacks that Ti case, is off by 6%, 16%, elevenfold, eightfold and 21%. Four more cases have no calculated rate. Nearly all the rates are of silanes and germanes, and none is of Mo, W, Ru, Rh or Ir, nor of an exchange between centres, a silylation, an addition to an oxo or a transfer of O.", "In 47 random cases with a rate, most of them small, a separate search from other random starts gave one over ten times higher in 1 (2%), by 300,000 times, and over ten times lower in 2.", "DFT refines only the potential's lowest saddle for a stage, unless that fails. "], "molecules": {"TaF5": {"spin": "singlet", "reacting_bonds": ["Ta–F 1.85 Å, order 1.07"], "charges_e": ["Ta +1.04"], "dipole_D": 0.01, "symmetry_number": 6}, "SiH(CH3)3": {"spin": "singlet", "reacting_bonds": ["Si–H 1.49 Å, order 0.94"], "charges_e": ["Si +0.36"], "dipole_D": 0.64, "symmetry_number": 3}, "TaHF4": {"spin": "singlet", "reacting_bonds": ["Ta–H 1.75 Å, order 0.98"], "charges_e": ["Ta +0.94"], "dipole_D": 0.06, "symmetry_number": 2}, "SiF(CH3)3": {"spin": "singlet", "reacting_bonds": ["Si–F 1.62 Å, order 1.07"], "charges_e": ["Si +0.45"], "dipole_D": 1.9, "symmetry_number": 3}}, "reaction_enthalpy_at_298_K_kJ_mol": {"ωB97M-V": 14.2, "PW6B95-D3(BJ)": 16.4, "PBE0-D3(BJ)": 19.2, "r²SCAN-D4": 24.0, "CCSD(T)": 17.4, "range": "9.8 kJ/mol, 54% of their mean size", "signs": "agree"}, "of_which_zero_point_kJ_mol": -0.7, "reaction_entropy_at_298_K_J_mol_K": 11.1, "ωB97M-V_reaction_free_energy_at_1_bar_kJ_mol": {"100 °C": 9.9, "200 °C": 8.7, "300 °C": 7.4, "400 °C": 6.1}, "paths": [{"whole_spin": "singlet", "tries": 128, "path": "The lowest found. A lower one may exist.", "stages": [{"saddle_between": "the reactants' complex and the products' complex, by descents on the potential, whose saddle is like this one", "imaginary_mode_cm-1": "193i", "enthalpy_over_the_free_reactants_at_298_K_kJ_mol": {"ωB97M-V": 40.8, "PW6B95-D3(BJ)": 41.3, "PBE0-D3(BJ)": 45.4, "r²SCAN-D4": 44.3, "range": "4.6 kJ/mol, 11% of their mean size", "signs": "agree"}, "of_which_zero_point_kJ_mol": 4.3, "entropy_at_298_K_J_mol_K": -164.2, "parting": ["Ta–F 2.03 Å, order 0.55", "Si–H 1.77 Å, order 0.37"], "forming": ["Ta–H 1.86 Å, order 0.56", "Si–F 1.97 Å, order 0.43"], "other_bonds_between_the_two": ["Ta–Si 3.10 Å, order 0.15"], "charge_on_the_first_reactants_atoms_e": -0.12, "structure_Å": "Ta 0.00 0.00 0.00; F 2.01 0.21 0.20; F 0.08 1.46 -1.16; F 0.40 -1.33 -1.28; F -0.18 0.96 1.60; F -1.78 -0.53 0.06; C 4.09 -1.32 0.38; H 4.79 -2.04 0.85; H 4.55 -0.32 0.40; H 3.97 -1.62 -0.67; Si 2.46 -1.37 1.29; H 0.70 -1.29 1.15; C 2.05 -3.20 1.36; H 1.76 -3.56 0.36; H 2.94 -3.77 1.67; H 1.23 -3.41 2.05; C 2.52 -0.55 2.95; H 3.36 -0.98 3.53; H 1.59 -0.72 3.52; H 2.68 0.53 2.86"}], "lowest_complexes_found": [{"what": "the reactants' complex", "enthalpy_over_the_free_reactants_at_298_K_kJ_mol": {"ωB97M-V": -45.1, "PW6B95-D3(BJ)": -46.7, "PBE0-D3(BJ)": -43.4, "r²SCAN-D4": -44.7, "range": "3.3 kJ/mol, 7% of their mean size", "signs": "agree"}, "entropy_at_298_K_J_mol_K": -148.5, "parting": ["Ta–F 1.89 Å, order 0.97", "Si–H 1.53 Å, order 0.65"], "forming": ["Ta–H 2.04 Å, order 0.27", "Si–F 3.12 Å, order 0.00"], "other_bonds_between_the_two": ["Ta–Si 3.35 Å, order 0.13"], "charge_on_the_first_reactants_atoms_e": -0.19}]}], "rates": {"°C": [100, 200, 300, 400], "log10_rate_constant_cm3_per_molecule_and_s": {"ωB97M-V": [-20.8, -19.5, -18.6, -18.0], "PW6B95-D3(BJ)": [-20.9, -19.5, -18.6, -18.0], "PBE0-D3(BJ)": [-21.4, -20.0, -19.0, -18.3], "r²SCAN-D4": [-21.3, -19.9, -18.9, -18.2], "range": [0.6, 0.5, 0.4, 0.3]}, "ωB97M-V_log10_chance_per_collision": [-11.2, -10.0, -9.1, -8.5], "ωB97M-V_limited_at_300_°C_by": "a saddle", "ωB97M-V_tunnelling_factor_at_the_highest_saddle": [1.0, 1.0, 1.0, 1.0]}, "run_times": ["search over shapes, conformers and spins, with the learned potential OrbMol-v2, 4 runs (6 to 14 atoms): 17 to 38 s each on 4 vCPUs (AMD EPYC, Intel Xeon).", "ωB97X-D3(BJ) relaxations and vibrations, and single points in four functionals, in PySCF, 3 runs (6 to 14 atoms): 101 to 220 s each on 8 vCPUs (AMD EPYC, Intel Xeon).", "ωB97X-D3(BJ) relaxations and vibrations, and single points in four functionals, in PySCF (14 atoms): 213 s on 4 vCPUs (AMD EPYC).", "search for a reaction's path, with the learned potential OrbMol-v2, 2 runs (20 atoms): 470 to 526 s each on 16 vCPUs (AMD EPYC).", "ωB97X-D3(BJ) saddle search and vibrations, and single points in four functionals, in PySCF (20 atoms): 933 s on 16 vCPUs (AMD EPYC).", "ωB97X-D3(BJ) relaxation of a complex, its vibrations, and single points in four functionals, in PySCF (20 atoms): 1,393 s on 16 vCPUs (AMD EPYC).", "CCSD(T) in a triple-zeta basis, and MP2 in that and a quadruple-zeta one, in PySCF, 4 runs (6 to 14 atoms): 172 to 721 s each on 8 vCPUs (AMD EPYC, Intel Xeon)."]}